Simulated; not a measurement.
{"material": "amorphous Si₆₅Ta₃₅ oxynitride with 11% N", "family": "silicate, aluminate and oxynitride glasses", "design": {"Al": 0, "Mg": 0, "Sr": 0, "La": 0, "Y": 0, "Sc": 0, "Ta": 35, "Ti": 0, "nitrogen": 11}, "nominal_atomic_percent": {"Si": 21.23, "Ta": 11.43, "O": 59.93, "N": 7.41}, "method": "One small cell of this glass, which a learned potential quenched from the melt. r²SCAN in the DFT code relaxed the atoms without spin, in a cell whose volume the potential had set, and HSE06 was run on the result. A gap lies between a cell's highest filled and lowest empty levels at Γ, so tail and defect states count. The formation energy is from the elements' crystals and O₂ and N₂ molecules, with no correction. The quench is many orders of magnitude faster than any real melt's, and the glass has no hydrogen or pores, so a deposited film may be denser or lighter. This composition may crystallise, unmix or lose nitrogen when it is really melted.", "check_against_measurements": "None of these values has been checked against measurements.", "atoms_in_the_cell": {"N": 6, "O": 50, "Si": 17, "Ta": 10}, "shows_crystalline_order": false, "formation_energy_ev_per_atom": -2.674, "r2scan_gap_ev": 2.838, "hse06_gap_ev": 3.847, "relaxation": {"converged": true, "steps": 19, "energy_change_ev": -0.653, "largest_force_left_ev_per_angstrom": 0.029}, "structure_from_the_learned_potential": {"cubic_cell_side_angstrom": 10.794, "positions_angstrom": {"N": [[0.677, 3.345, 10.17], [3.075, 7.56, 7.692], [7.465, 6.006, 5.184], [7.126, 9.925, 4.993], [4.542, 0.879, 1.157], [0.706, 7.738, 7.074]], "O": [[8.014, 3.478, 6.79], [2.806, 7.027, 0.3], [6.469, 9.957, 2.288], [7.394, 1.801, 1.971], [5.584, 3.703, 5.519], [0.546, 8.09, 1.246], [3.879, 4.974, 3.817], [5.224, 6.573, 1.25], [2.159, 1.445, 7.189], [2.298, 6.863, 2.812], [7.254, 5.595, 8.242], [3.085, 2.955, 5.256], [10.128, 4.471, 5.418], [2.722, 1.525, 9.848], [2.345, 2.497, 1.485], [9.265, 7.899, 5.671], [6.881, 4.371, 2.174], [5.037, 5.813, 7.117], [2.228, 6.289, 5.367], [1.248, 4.627, 3.621], [8.909, 10.563, 3.002], [4.937, 7.177, 9.561], [4.517, 9.033, 0.734], [9.689, 9.75, 7.512], [2.401, 0.527, 4.65], [1.268, 5.915, 9.117], [9.41, 9.745, 10.461], [0.871, 5.372, 1.132], [2.7, 8.815, 5.225], [8.016, 8.046, 3.332], [0.511, 2.119, 5.285], [0.346, 0.394, 9.53], [4.078, 9.881, 3.263], [0.589, 3.662, 7.689], [8.38, 1.537, 9.984], [5.477, 3.719, 0.121], [10.507, 1.693, 1.553], [9.927, 3.727, 2.728], [4.56, 10.607, 5.881], [4.869, 2.686, 3.252], [9.618, 4.994, 9.216], [10.004, 1.582, 7.747], [7.871, 6.22, 10.615], [1.265, 8.591, 9.571], [8.863, 2.038, 4.645], [9.147, 7.414, 8.391], [9.792, 6.262, 3.637], [1.894, 10.667, 0.916], [5.712, 8.324, 7.3], [7.263, 0.003, 7.931]], "Si": [[8.577, 7.027, 4.475], [4.915, 10.12, 1.886], [2.185, 7.659, 6.201], [4.356, 3.582, 4.515], [4.333, 7.52, 0.247], [1.575, 6.83, 1.356], [10.415, 4.811, 3.883], [1.581, 7.397, 8.516], [2.889, 1.16, 0.64], [8.494, 6.12, 9.078], [9.866, 8.214, 7.119], [2.037, 1.779, 5.591], [0.353, 4.589, 9.027], [3.476, 10.142, 4.738], [7.613, 9.607, 3.421], [2.456, 5.701, 3.905], [4.709, 7.166, 7.92]], "Ta": [[6.721, 4.956, 6.457], [0.692, 3.411, 1.3], [0.474, 9.638, 0.082], [6.241, 9.987, 6.561], [5.686, 2.474, 1.61], [1.153, 1.908, 8.751], [9.695, 2.795, 6.237], [6.454, 5.285, 0.706], [8.992, 0.226, 8.964], [9.068, 1.631, 2.811]]}}, "structure_relaxed_by_dft": {"cubic_cell_side_angstrom": 10.794, "positions_angstrom": {"N": [[0.554, 3.385, 10.27], [3.044, 7.546, 7.762], [7.49, 5.997, 5.451], [7.115, 9.903, 5.063], [4.592, 0.891, 1.164], [0.674, 7.782, 7.154]], "O": [[7.901, 3.399, 6.797], [2.899, 6.961, 0.46], [6.464, 9.952, 2.354], [7.44, 1.74, 1.964], [5.489, 3.787, 5.433], [0.6, 8.114, 1.186], [3.747, 5.032, 3.808], [5.444, 6.394, 1.082], [2.145, 1.427, 7.123], [2.146, 6.934, 2.943], [7.111, 5.208, 8.646], [3.12, 2.777, 4.978], [9.973, 4.39, 5.487], [2.802, 1.661, 9.878], [2.356, 2.537, 1.505], [9.345, 7.96, 5.576], [7.15, 4.23, 1.451], [5.1, 5.928, 7.217], [2.15, 6.27, 5.488], [1.145, 4.63, 3.743], [8.889, 10.46, 3.012], [4.966, 7.193, 9.595], [4.575, 8.949, 0.855], [9.594, 9.701, 7.622], [2.231, 0.394, 4.658], [1.148, 6.096, 9.339], [9.483, 9.823, 10.446], [0.917, 5.353, 1.264], [2.789, 8.762, 5.296], [7.877, 7.955, 3.409], [0.466, 2.168, 5.29], [0.361, 0.52, 9.549], [4.047, 9.925, 3.287], [1.18, 3.781, 7.907], [8.223, 1.49, 10.054], [5.366, 3.615, 10.668], [10.558, 1.617, 1.623], [9.872, 3.62, 2.804], [4.528, 10.712, 5.862], [5.016, 3.001, 2.98], [9.706, 4.877, 8.755], [10.061, 1.795, 7.797], [8.185, 6.212, 10.551], [1.381, 8.757, 9.579], [8.72, 1.861, 4.64], [8.916, 7.262, 8.123], [9.657, 6.159, 3.676], [1.957, 10.736, 0.892], [5.638, 8.5, 7.404], [7.348, 0.256, 7.824]], "Si": [[8.534, 6.993, 4.559], [4.918, 10.127, 1.933], [2.153, 7.669, 6.283], [4.332, 3.625, 4.345], [4.432, 7.438, 0.329], [1.582, 6.834, 1.427], [10.315, 4.727, 3.945], [1.556, 7.485, 8.591], [2.947, 1.216, 0.662], [8.538, 5.964, 8.97], [9.808, 8.219, 7.1], [1.987, 1.74, 5.513], [0.466, 4.639, 9.085], [3.448, 10.143, 4.775], [7.565, 9.54, 3.492], [2.319, 5.735, 4.002], [4.702, 7.286, 7.966]], "Ta": [[6.603, 4.877, 6.553], [0.677, 3.403, 1.347], [0.494, 9.705, 0.099], [6.223, 10.128, 6.605], [5.823, 2.539, 1.379], [1.302, 1.969, 8.729], [9.511, 2.687, 6.148], [6.548, 5.231, 0.082], [9.043, 0.384, 8.952], [9.078, 1.516, 2.799]]}}, "run_times": ["a learned potential's quench at 7 K/ps in LAMMPS, 4 melts to a run, 4 runs (398 to 401 atoms): 3,138 to 4,382 s each on 4 vCPUs (AMD EPYC).", "a learned potential's quench of 6 small cells in LAMMPS (83 atoms): 206 s on 4 vCPUs (AMD EPYC).", "r²SCAN relaxation, 6 runs (76 to 83 atoms): 53 to 121 s each on 16 vCPUs (Intel Xeon).", "r²SCAN single point, 6 runs (76 to 83 atoms): 8 to 15 s each on 16 vCPUs (Intel Xeon).", "HSE06 single point, 6 runs (76 to 83 atoms): 18 to 26 s each on 16 vCPUs (Intel Xeon)."]}